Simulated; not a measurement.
{"formula": "Rb5InS4", "space_group": "P2_1/m", "property": "orbital make-up of the electronic states", "method": {"name": "r²SCAN+rVV10, with Löwdin's projections of the states", "program": "our DFT code", "known_error": "In our tests on 61 crystals, our DFT code and VASP agreed within 0.05 eV on a centre and 1 point on a share nine times in ten, but another choice of orbitals often changes a share by 10 to 60% of itself, and typically moves a centre by 0.1 eV, or by 0.3 for an early metal's d and 0.7 for a metal's p."}, "notes": ["Our DFT code projects the states on free atoms' orbitals, made orthogonal by Löwdin's method, and our own script averages over energy, so counts and shares are approximate.", "A shell's centre is the mean energy of the middle 80% of its filled states, over all its element's atoms, and its marks are the means around their 10% and 90% points. Its count includes its share of the bonds, so a formally empty shell has one too.", "Energies are from the valence-band top, and states are counted down to −17 eV. A shell may have gaps between its marks, so its centre is a mean and needn't be a level. Weight in a distant band can pull a mark far out, and the centre too.", "The shares of the highest filled and the lowest empty state are means over any states that are degenerate with them. Those within 0.3 eV can differ, since a flatter band nearby can outweigh that state.", "These states are calculated without spin–orbit coupling, which would split In 5p and Rb 4p.", "The remaining notes are on the crystal's structure and ground state.", "The gap in r²SCAN+rVV10 is typically 20 to 30% too narrow, by our tests."], "caution": "Some of these results are doubtful; see the notes after them.", "structure": {"cell": {"a": 7.315, "b": 9.998, "c": 9.121, "beta": 92.39}, "sites": [["Rb", "2a", 0, 0, 0], ["Rb", "2e", 0.0594, 0.25, 0.4831], ["Rb", "2e", 0.3039, 0.25, 0.8598], ["Rb", "4f", 0.3359, 0.5375, 0.3356], ["In", "2e", 0.6568, 0.25, 0.1899], ["S", "2e", 0.3172, 0.25, 0.2017], ["S", "2e", 0.7402, 0.25, 0.9258], ["S", "4f", 0.2204, 0.5406, 0.6844]], "relaxed_in": "r²SCAN+rVV10", "starting_structure": "a guess, made by putting other elements into another crystal's structure, and relaxing or resizing it with learned potentials"}, "values": {"filled_shells": {"Rb 4p": {"electrons_per_atom": 6.0, "centre_eV": -10.44, "lower_mark_eV": -11.1, "upper_mark_eV": -9.9}, "In 5s": {"electrons_per_atom": 1.0, "centre_eV": -5.12, "lower_mark_eV": -11.5, "upper_mark_eV": -3.9}, "In 5p": {"electrons_per_atom": 1.6, "centre_eV": null, "lower_mark_eV": null, "upper_mark_eV": -1.4}, "S 3p": {"electrons_per_atom": 5.2, "centre_eV": -0.68, "lower_mark_eV": -2.3, "upper_mark_eV": -0.2}}, "shares_within_0.3_eV_of_the_valence_band_top_percent": {"S 3p": 95, "the rest": 5}, "shares_within_0.3_eV_of_the_conduction_band_bottom_percent": {"S 3p": 12, "In 5s": 8, "In 5p": 1, "the rest": 79}, "shares_of_the_highest_filled_state_percent": {"S 3p": 96, "the rest": 4}, "shares_of_the_lowest_empty_state_percent": {"S 3p": 8, "In 5s": 7, "the rest": 85}}, "ground_state": {"method": "r²SCAN+rVV10", "program": "our DFT code", "energy_above_hull_meV_per_atom": 18, "magnetic_order": "none"}, "notes_on_the_results": {"notes": ["Part of In 5p lies far down, among the s bands, which pull its lower mark down to −11.2 eV, and can pull its centre too, which comes out at −4.34 eV, so neither is given as a value.", "The highest energy at which Rb 4p holds most of the states is −9.42 eV, and the next band begins 5.40 eV above that.", "The rest of the states lies in shells that aren't named, such as most elements' outer s, or in no orbital, as between the atoms. At the conduction-band bottom it is so large that the named shells are a poor description. Most metals' empty p shells aren't projected on, so their neighbours' counts and shares take in part of that weight."]}, "run_times": {"this_property": ["Our DFT code, r²SCAN+rVV10 single point with density of states (20 atoms, 36 k-points, 288-point k-mesh for the density of states): 1.8 min on 16 vCPUs (Intel Xeon)."]}}